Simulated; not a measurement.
{"formula": "Hf3Ag2", "space_group": "I4/mmm", "property": "orbital make-up of the electronic states", "method": {"name": "r²SCAN, with Löwdin's projections of the states", "program": "our DFT code", "known_error": "In our tests on 61 crystals, our DFT code and VASP agreed within 0.05 eV on a centre and 1 point on a share nine times in ten, but another choice of orbitals often changes a share by 10 to 60% of itself, and typically moves a centre by 0.1 eV, or by 0.3 for an early metal's d and 0.7 for a metal's p."}, "notes": ["Our DFT code projects the states on free atoms' orbitals, made orthogonal by Löwdin's method, and our own script averages over energy, so counts and shares are approximate.", "A shell's centre is the mean energy of the middle 80% of its filled states, over all its element's atoms, and its marks are the means around their 10% and 90% points. Its count includes its share of the bonds, so a formally empty shell has one too.", "Energies are from the Fermi level, and states are counted down to −12 eV, or −17 for Hf 5d. A shell may have gaps between its marks, so its centre is a mean and needn't be a level. Weight in a distant band can pull a mark far out, and the centre too.", "Densities of states are of both spins, and are converged to about 5%, except beside narrow peaks and in dips. Those at the Fermi level are averaged over about 0.1 eV, so beside a steep edge they take in its tail.", "The rest of the states lies in shells that aren't named, such as most elements' outer s, or in no orbital, as between the atoms. Most metals' empty p shells aren't projected on, so their neighbours' counts and shares take in part of that weight.", "These states are calculated without spin–orbit coupling, which would split Hf 5d."], "structure": {"cell": {"a": 3.378, "c": 17.45}, "sites": [["Hf", "2a", 0, 0, 0], ["Hf", "4e", 0, 0, 0.3884], ["Ag", "4e", 0, 0, 0.2059]], "relaxed_in": "r²SCAN", "starting_structure": "a guess, made by putting other elements into a known structure and scaling its cell"}, "values": {"filled_shells": {"Hf 5d": {"electrons_per_atom": 3.1, "centre_eV": -1.57, "lower_mark_eV": -4.4, "upper_mark_eV": -0.3}, "Ag 4d": {"electrons_per_atom": 9.7, "centre_eV": -5.49, "lower_mark_eV": -6.5, "upper_mark_eV": -4.4}}, "states_at_the_fermi_level_per_eV_per_atom": 0.9, "mean_states_per_eV_per_atom_in_ranges_from_the_fermi_level": {"−1.5 to 0 eV": 0.79, "−0.3 to 0 eV": 0.88, "0 to 0.3 eV": 0.84, "0 to 1.5 eV": 0.6}, "shares_at_the_fermi_level_percent": {"Hf 5d": 72, "Ag 4d": 2, "the rest": 26}, "states_at_the_fermi_level_per_eV_per_atom_of_its_element": {"Hf 5d": 1.09, "Ag 4d": 0.039}}, "ground_state": {"method": "r²SCAN", "program": "our DFT code", "energy_above_hull_meV_per_atom": 74, "magnetic_order": "none"}, "notes_on_the_results": {"notes": ["Within 1.5 eV of the Fermi level the density of states, per eV and atom and averaged over about 0.1 eV, is highest (1.18) at −1.45 eV. It stays above half of that from −1.98 to −1.18 eV, which reaches beyond those 1.5 eV. Within 1.5 eV of the Fermi level it is lowest (0.37) at −0.95 eV."]}, "run_times": {"this_property": ["Our DFT code, r²SCAN single point with density of states (5 atoms, 11×11×11 k-mesh, 20×20×20 k-mesh for the density of states): 25 s on 16 vCPUs (AMD EPYC)."]}}